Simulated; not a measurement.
{"reaction": "MoHCl3 + BH3 → MoH2Cl2 + BH2Cl", "what": "Exchange of ligands in the gas: Cl on Mo changes places with H on the B of BH3.", "about": "One reaction of two uncharged molecules in the gas. The first is a precursor for atomic layer or chemical vapour deposition, a fragment of one or the product of its earlier exchanges, and the other a co-reactant, etchant, by-product or radical that it may meet. Such reactions run where doses overlap, and are only analogues of those on a surface. The reaction was listed by rule, so the same pair may react faster in another way, and its molecules may never have been made. Each is taken as a monomer, though some, such as BH3 and many of Al's, dimerise. Formulas show which atoms are joined, and no multiple bonds.", "method": {"program": "PySCF 2.15.1, in Gaussian basis sets with density fitting. Elements beyond Kr have scalar-relativistic core potentials, and lighter ones no relativity.", "search": "The learned potential OrbMol-v2 searched each molecule's shapes, conformers and spins. It sought the path from random guesses with the bonds half made, and by drawing the free molecules together, and followed each saddle down on both sides. Isomers of one complex are taken to interconvert freely.", "structures": "The lowest few forms of each molecule and the lowest path's saddles were relaxed in ωB97X-D3(BJ), in def2-TZVP with def2-SVP on C and H. So were that path's intermediates, and the reactants' complex and the deepest one where the potential binds them by over 34 kJ/mol, in one whole spin. That functional also gave the harmonic vibrations (by finite differences), the dipoles, the Mayer bond orders and the Hirshfeld charges, whose free atoms are spherical, spin-restricted Hartree–Fock ones. A structure that is marked as repeated is ωB97X-V's instead, as are its vibrations.", "energies": "Single points on those structures in def2-TZVPD, with no counterpoise correction. ωB97M-V is the main method, and each molecule has the spin that is lowest in it. Open shells are unrestricted, and so is a singlet saddle, pair's complex or molecule with a partly filled d shell, where ωB97X-D3(BJ) finds that lower. Those states were tested for stability only in that functional, from which the others start. The d⁰ molecules of Cr, Ru and Os were tested too, unless a doubt says otherwise, but are taken as open shells only where all four functionals prefer that by 8 kJ/mol or more, since exact exchange favours it. Other singlet molecules are restricted and untested. r²SCAN has no exact exchange, and usually puts barriers too low. Spin–orbit coupling is left out, but for the levels of free O, OH and halogen atoms, which are from separate first-order PBE0 runs in our DFT code.", "CCSD(T)": "On restricted Hartree–Fock orbitals with a frozen core, in def2-TZVPP, plus MP2's change on going to def2-QZVPP. It isn't extrapolated to a complete basis. Transition metals' outer s and p shells, and the d shells of Ga to Br and In to I, are correlated in these valence bases with no counterpoise correction, which overbinds their saddles and complexes (by up to 26 kJ/mol, or 39%, in a few tests in MP2).", "thermal_terms": "Ideal gases at 1 bar, of rigid rotors with unscaled harmonic vibrations, each in one conformer. The entropy of modes under about 100 cm⁻¹ is damped by Grimme's formula. All the methods share these terms.", "rates": "Transition-state theory from the free reactants over each saddle, with Eckart's tunnelling. That is in series with their meeting, as hard spheres 5 Å across, and with the products' parting, by detailed balance with such a meeting (or for a single product, with its falling apart at kT/h). They're forward rates, in the limit of high pressure, with any complex in a steady state. An error of 10 kJ/mol changes one eightfold at 300 °C. The shared entropies' error can be tenfold too, and isn't in the spread."}, "known_errors": ["Against measurements on small molecules, ωB97M-V missed three of our five marks. Its reaction enthalpies are off by 7 kJ/mol on average (8%) in 27 cases with no transition metal, which passed, and by 20 (24%) in 14 with one, which missed. Its 16 rates of abstraction are off threefold on average, which passed. Its 12 other rates are off twentyfold, and their changes between like cases by 106%, which missed. The worst are its only two of transition metals: Ti(NMe2)4 with NH3 is ten million times too slow, for no known reason, and Fe(CO)4 with H2, which changes spin, 20,000 times too fast. Its 20 activation energies are off by 7 kJ/mol (42%), which missed. In that order CCSD(T), which lacks that Ti case, is off by 6%, 16%, elevenfold, eightfold and 21%. Four more cases have no calculated rate. Nearly all the rates are of silanes and germanes, and none is of Mo, W, Ru, Rh or Ir, nor of an exchange between centres, a silylation, an addition to an oxo or a transfer of O.", "In 47 random cases with a rate, most of them small, a separate search from other random starts gave one over ten times higher in 1 (2%), by 300,000 times, and over ten times lower in 2.", "DFT refines only the potential's lowest saddle for a stage, unless that fails. "], "molecules": {"MoHCl3": {"spin": "triplet", "other_spins_over_it_kJ_mol": {"singlet, as one determinant that mixes spins (⟨S²⟩ is 1.00 in ωB97M-V), so the pure spin's gap can be twice this": {"ωB97M-V": 38.6, "PW6B95-D3(BJ)": 35.0, "PBE0-D3(BJ)": 37.9, "r²SCAN-D4": 42.8}}, "reacting_bonds": ["Mo–Cl 2.22 Å, order 1.10"], "charges_e": ["Mo +0.57"], "dipole_D": 0.32, "symmetry_number": 3}, "BH3": {"spin": "singlet", "reacting_bonds": ["B–H 1.20 Å, order 0.98"], "charges_e": ["B +0.18"], "dipole_D": 0.0, "symmetry_number": 6}, "MoH2Cl2": {"spin": "triplet", "other_spins_over_it_kJ_mol": {"singlet, as one determinant that mixes spins (⟨S²⟩ is 0.92 in ωB97M-V), so the pure spin's gap can be twice this": {"ωB97M-V": 34.5, "PW6B95-D3(BJ)": 32.8, "PBE0-D3(BJ)": 35.4, "r²SCAN-D4": 39.8}}, "reacting_bonds": ["Mo–H 1.67 Å, order 0.98"], "charges_e": ["Mo +0.56"], "dipole_D": 0.39, "symmetry_number": 2}, "BH2Cl": {"spin": "singlet", "reacting_bonds": ["B–Cl 1.74 Å, order 1.32"], "charges_e": ["B +0.17"], "dipole_D": 0.64, "symmetry_number": 2}}, "reaction_enthalpy_at_298_K_kJ_mol": {"ωB97M-V": 37.7, "PW6B95-D3(BJ)": 43.4, "PBE0-D3(BJ)": 41.2, "r²SCAN-D4": 45.6, "CCSD(T)": 48.1, "range": "10.4 kJ/mol, 24% of their mean size", "signs": "agree"}, "of_which_zero_point_kJ_mol": -1.3, "reaction_entropy_at_298_K_J_mol_K": 20.6, "ωB97M-V_reaction_free_energy_at_1_bar_kJ_mol": {"100 °C": 29.7, "200 °C": 27.3, "300 °C": 24.7, "400 °C": 22.1}, "paths": [{"whole_spin": "triplet", "tries": 64, "path": "The lowest found. A lower one may exist.", "stages": [{"repeated": "So it was repeated in ωB97X-V, which gave any structure and vibrations here.", "no_barrier": "On the potential the free reactants can fall together into the products' complex with no barrier. ωB97X-V single points at 21 places on that approach, from -17 to -78 kJ/mol over those molecules in their lowest spins (with the zero of the first run), show none over 4 kJ/mol, though one between two of them wouldn't show, and that functional and basis tend to bind more than ωB97M-V does."}], "lowest_complexes_found": [{"what": "the reactants' complex", "enthalpy_over_the_free_reactants_at_298_K_kJ_mol": {"ωB97M-V": -102.3, "PW6B95-D3(BJ)": -122.1, "PBE0-D3(BJ)": -127.1, "r²SCAN-D4": -125.5, "range": "24.8 kJ/mol, 21% of their mean size", "signs": "agree"}, "entropy_at_298_K_J_mol_K": -143.9, "parting": ["Mo–Cl 2.23 Å, order 1.14", "B–H 1.28 Å, order 0.64"], "forming": ["Mo–H 1.92 Å, order 0.30", "B–Cl 3.54 Å, order 0.00"], "other_bonds_between_the_two": ["Mo–B 2.15 Å, order 0.62", "Mo–H 2.02 Å, order 0.23", "H–B 1.26 Å, order 0.73"], "charge_on_the_first_reactants_atoms_e": 0.09, "spin_on_them": 1.94}]}], "rates": {"no_saddle": "The methods enter only by the reaction's free energy, so their agreement says nothing of the rate's error.", "°C": [100, 200, 300, 400], "log10_rate_constant_cm3_per_molecule_and_s": {"ωB97M-V": [-13.6, -12.4, -11.6, -11.0], "PW6B95-D3(BJ)": [-14.4, -13.0, -12.1, -11.5], "PBE0-D3(BJ)": [-14.1, -12.8, -11.9, -11.3], "r²SCAN-D4": [-14.7, -13.3, -12.3, -11.6], "CCSD(T)": [-15.1, -13.5, -12.6, -11.8], "range": [1.5, 1.1, 1.0, 0.8]}, "ωB97M-V_log10_chance_per_collision": [-4.4, -3.2, -2.5, -2.0], "ωB97M-V_limited_at_300_°C_by": "the products' parting, so this is only a ceiling, and the need to line up can make the real rate far lower"}, "run_times": ["search over shapes, conformers and spins, with the learned potential OrbMol-v2, 4 runs (4 to 5 atoms): 12 to 18 s each on 4 vCPUs (AMD EPYC).", "ωB97X-D3(BJ) relaxations and vibrations, and single points in four functionals, in PySCF, 2 runs (5 atoms): 690 to 934 s each on 16 vCPUs (AMD EPYC, Intel Xeon).", "ωB97X-D3(BJ) relaxations and vibrations, and single points in four functionals, in PySCF, 2 runs (4 atoms): 14 to 18 s each on 4 vCPUs (AMD EPYC).", "search for a reaction's path, with the learned potential OrbMol-v2 (9 atoms): 126 s on 16 vCPUs (AMD EPYC).", "ωB97X-D3(BJ) single points along a path, and a saddle search from its top, in PySCF (9 atoms): 1,388 s on 8 vCPUs (AMD EPYC).", "ωB97X-V single points along a path, in PySCF (9 atoms): 1,092 s on 32 vCPUs (AMD EPYC).", "ωB97X-D3(BJ) relaxation of a complex, its vibrations, and single points in four functionals, in PySCF (9 atoms): 892 s on 8 vCPUs (AMD EPYC).", "CCSD(T) in a triple-zeta basis, and MP2 in that and a quadruple-zeta one, in PySCF, 2 runs (5 atoms): 526 to 897 s each on 8 vCPUs (AMD EPYC, Intel Xeon).", "CCSD(T) in a triple-zeta basis, and MP2 in that and a quadruple-zeta one, in PySCF, 2 runs (4 atoms): 5 to 42 s each on 4 vCPUs (AMD EPYC)."]}